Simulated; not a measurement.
{"material": "amorphous Al₄₅Si₄₄Sc₁₁ oxynitride with 30% N", "family": "silicate, aluminate and oxynitride glasses", "design": {"Al": 45, "Mg": 0, "Sr": 0, "La": 0, "Y": 0, "Sc": 11, "Ta": 0, "Ti": 0, "nitrogen": 30}, "nominal_atomic_percent": {"Al": 18.03, "Si": 17.63, "Sc": 4.41, "O": 41.95, "N": 17.98}, "method": "One small cell of this glass, which a learned potential quenched from the melt. r²SCAN in the DFT code relaxed the atoms without spin, in a cell whose volume the potential had set, and HSE06 was run on the result. A gap lies between a cell's highest filled and lowest empty levels at Γ, so tail and defect states count. The formation energy is from the elements' crystals and O₂ and N₂ molecules, with no correction. The quench is many orders of magnitude faster than any real melt's, and the glass has no hydrogen or pores, so a deposited film may be denser or lighter. This composition may crystallise, unmix or lose nitrogen when it is really melted.", "check_against_measurements": "None of these values has been checked against measurements.", "atoms_in_the_cell": {"Al": 15, "N": 15, "O": 34, "Sc": 4, "Si": 14}, "shows_crystalline_order": false, "formation_energy_ev_per_atom": -2.455, "r2scan_gap_ev": 3.028, "hse06_gap_ev": 4.151, "relaxation": {"converged": true, "steps": 7, "energy_change_ev": -0.162, "largest_force_left_ev_per_angstrom": 0.067}, "structure_from_the_learned_potential": {"cubic_cell_side_angstrom": 9.939, "positions_angstrom": {"Al": [[4.293, 0.086, 0.736], [6.887, 5.469, 7.405], [6.443, 5.1, 0.753], [0.176, 6.503, 6.776], [1.196, 6.215, 3.743], [6.566, 9.504, 8.8], [3.786, 8.409, 3.57], [4.036, 6.337, 6.905], [1.775, 8.54, 1.907], [9.867, 5.141, 0.967], [1.853, 8.482, 5.968], [1.888, 3.825, 5.95], [0.974, 3.999, 8.468], [7.9, 3.579, 2.937], [2.083, 3.146, 3.064]], "N": [[1.254, 7.732, 7.685], [8.723, 9.439, 7.008], [3.721, 6.738, 8.724], [8.302, 6.783, 7.323], [5.769, 3.481, 0.225], [6.099, 8.703, 7.198], [7.122, 3.677, 7.495], [8.741, 2.027, 2.079], [1.201, 1.542, 3.482], [8.599, 0.501, 4.302], [3.005, 2.496, 5.064], [1.05, 0.321, 6.133], [5.37, 9.499, 4.592], [6.533, 6.264, 9.109], [2.021, 2.712, 7.734]], "O": [[9.513, 3.684, 9.604], [0.161, 9.317, 2.255], [4.708, 2.714, 7.743], [7.967, 4.845, 1.691], [7.468, 7.676, 5.012], [1.381, 5.494, 9.486], [6.169, 3.098, 2.905], [5.173, 6.26, 1.214], [3.683, 7.931, 6.145], [0.298, 1.14, 9.89], [0.072, 6.354, 2.387], [2.372, 7.341, 3.092], [3.486, 0.984, 9.433], [7.951, 8.636, 9.574], [9.083, 6.551, 0.122], [9.002, 2.137, 6.394], [6.606, 1.258, 8.883], [8.097, 3.934, 4.677], [5.077, 7.19, 3.629], [5.359, 1.114, 1.685], [5.266, 8.719, 9.877], [3.192, 4.976, 6.242], [0.785, 7.143, 5.215], [3.827, 0.456, 6.918], [6.366, 2.176, 5.401], [0.547, 4.781, 6.901], [3.378, 9.283, 1.997], [5.55, 5.627, 6.351], [0.879, 3.587, 1.631], [7.117, 8.704, 2.638], [3.611, 3.14, 2.125], [2.678, 9.45, 4.552], [1.63, 8.072, 0.25], [1.543, 4.537, 4.141]], "Sc": [[4.715, 3.539, 5.776], [0.449, 9.768, 8.316], [6.609, 0.999, 3.584], [8.718, 7.897, 1.759]], "Si": [[2.038, 6.984, 9.032], [9.288, 0.607, 5.845], [9.66, 0.877, 3.041], [7.627, 8.26, 6.527], [3.366, 1.722, 7.987], [2.082, 1.05, 4.864], [5.106, 2.76, 1.656], [6.145, 2.774, 8.635], [7.686, 3.002, 5.979], [6.309, 8.148, 3.959], [9.815, 2.459, 0.778], [8.026, 7.092, 9.007], [5.038, 7.028, 9.742], [4.792, 9.247, 6.228]]}}, "structure_relaxed_by_dft": {"cubic_cell_side_angstrom": 9.939, "positions_angstrom": {"Al": [[4.305, 0.105, 0.74], [6.873, 5.468, 7.424], [6.42, 5.121, 0.777], [0.183, 6.5, 6.764], [1.221, 6.199, 3.744], [6.558, 9.514, 8.781], [3.803, 8.397, 3.581], [4.035, 6.348, 6.902], [1.792, 8.551, 1.918], [9.899, 5.149, 0.937], [1.837, 8.502, 5.948], [1.911, 3.817, 5.955], [0.97, 3.99, 8.458], [7.894, 3.588, 2.947], [2.072, 3.164, 3.012]], "N": [[1.244, 7.739, 7.682], [8.714, 9.424, 6.977], [3.709, 6.758, 8.71], [8.308, 6.762, 7.327], [5.793, 3.48, 0.246], [6.109, 8.697, 7.182], [7.118, 3.684, 7.488], [8.752, 2.063, 2.058], [1.197, 1.571, 3.483], [8.562, 0.541, 4.282], [3.044, 2.489, 5.088], [1.034, 0.33, 6.098], [5.377, 9.446, 4.583], [6.533, 6.266, 9.134], [2.022, 2.721, 7.712]], "O": [[9.491, 3.706, 9.589], [0.169, 9.325, 2.275], [4.699, 2.756, 7.763], [7.939, 4.873, 1.721], [7.47, 7.641, 5.016], [1.371, 5.505, 9.464], [6.156, 3.113, 2.939], [5.108, 6.25, 1.199], [3.657, 7.945, 6.141], [0.305, 1.167, 9.846], [0.113, 6.332, 2.365], [2.38, 7.347, 3.1], [3.485, 1.019, 9.451], [7.972, 8.652, 9.523], [9.07, 6.548, 0.131], [8.987, 2.105, 6.42], [6.593, 1.264, 8.844], [8.11, 3.906, 4.695], [5.047, 7.118, 3.703], [5.371, 1.12, 1.707], [5.276, 8.728, 9.876], [3.204, 4.977, 6.236], [0.786, 7.133, 5.206], [3.876, 0.458, 6.966], [6.366, 2.157, 5.434], [0.558, 4.78, 6.89], [3.398, 9.28, 2.0], [5.551, 5.657, 6.371], [0.901, 3.596, 1.58], [7.116, 8.488, 2.613], [3.623, 3.133, 2.125], [2.68, 9.469, 4.537], [1.63, 8.072, 0.268], [1.543, 4.516, 4.139]], "Sc": [[4.72, 3.563, 5.782], [0.413, 9.768, 8.292], [6.548, 1.034, 3.684], [8.773, 7.869, 1.777]], "Si": [[2.033, 7.002, 9.035], [9.275, 0.598, 5.825], [9.643, 0.915, 3.029], [7.629, 8.228, 6.523], [3.372, 1.747, 7.999], [2.092, 1.074, 4.852], [5.119, 2.76, 1.672], [6.146, 2.795, 8.646], [7.694, 2.987, 5.996], [6.3, 8.066, 3.962], [9.811, 2.472, 0.75], [8.027, 7.096, 9.011], [5.022, 7.035, 9.736], [4.79, 9.242, 6.234]]}}, "run_times": ["a learned potential's quench at 7 K/ps in LAMMPS, 4 melts to a run, 4 runs (399 to 402 atoms): 4,499 to 4,594 s each on 4 vCPUs (AMD EPYC).", "a learned potential's quench of 6 small cells in LAMMPS (80 atoms): 318 s on 4 vCPUs (AMD EPYC).", "r²SCAN relaxation, 6 runs (80 to 82 atoms): 16 to 58 s each on 16 vCPUs (AMD EPYC, Intel Xeon).", "r²SCAN single point, 6 runs (80 to 82 atoms): 9 to 18 s each on 16 vCPUs (AMD EPYC, Intel Xeon).", "HSE06 single point, 6 runs (80 to 82 atoms): 13 to 27 s each on 16 vCPUs (AMD EPYC, Intel Xeon)."]}